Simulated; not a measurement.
{"series": "added HX (6.1 per nm², or 1 for each (1×1) cell of the unreconstructed face), on bare GaN(10-10)", "what_changes": "the halogen X", "about": "These values are gathered from the members' own records, and the series may have further members that aren't given here. A pair of members is compared in the methods that have both. The methods disagree on it if two put it in opposite orders, each by more than any stated margin, and it's otherwise too close to tell if one is within that margin. Signs are counted likewise. A percentage is null where the mean size is within the margin. Agreement between methods doesn't show that they're right.", "quantities": [{"quantity": "the mean energy of HX(g) → HX(surface, split or whole), in eV", "methods_and_checks": ["r²SCAN+rVV10, on the lowest structures that a search on learned potentials and DFT's relaxations found. A mean or a change counts from the starting surface. RPBE, rev-vdW-DF2 and HSE06 are single points on the r²SCAN+rVV10 structures and lattice, and of those only rev-vdW-DF2 has dispersion. The cell keeps the untreated lattice, so a modified layer can be strained. Energies have no zero-point, thermal or spin–orbit terms, and none is a barrier. These values haven't been checked against measurements."], "members": [{"member": "F", "note": "The added atoms lie on the surface, and break none of its back bonds. Still whole: 0 of the 6 HF.", "r²SCAN+rVV10": -2.85, "RPBE": -2.25, "rev-vdW-DF2": -2.57, "HSE06": -2.62}, {"member": "Cl", "note": "The added atoms lie on the surface, and break none of its back bonds. Still whole: 0 of the 6 HCl.", "r²SCAN+rVV10": -3.02, "RPBE": -2.26, "rev-vdW-DF2": -2.76, "HSE06": -2.77}, {"member": "Br", "note": "The added atoms lie on the surface, and break none of its back bonds. Still whole: 0 of the 6 HBr.", "r²SCAN+rVV10": -3.0, "RPBE": -2.18, "rev-vdW-DF2": -2.73, "HSE06": -2.72}], "agreement": {"margin": 0.03, "all methods": {"on_each_member's_sign": {"agree": 3, "disagree": 0}, "on_each_pair's_order": {"agree": 0, "disagree": 1, "too_close_to_tell": 2}}, "RPBE against r²SCAN+rVV10": {"on_each_member's_sign": {"agree": 3, "disagree": 0}, "on_each_pair's_order": {"agree": 0, "disagree": 1, "too_close_to_tell": 2}, "mean_difference": 0.727, "mean_absolute_difference_as_percent_of_the_mean_size": 24.6, "mean_absolute_difference_in_changes_between_members_as_percent_of_their_mean_size": 129.4}, "rev-vdW-DF2 against r²SCAN+rVV10": {"on_each_member's_sign": {"agree": 3, "disagree": 0}, "on_each_pair's_order": {"agree": 2, "disagree": 0, "too_close_to_tell": 1}, "mean_difference": 0.27, "mean_absolute_difference_as_percent_of_the_mean_size": 9.1, "mean_absolute_difference_in_changes_between_members_as_percent_of_their_mean_size": 11.8}, "HSE06 against r²SCAN+rVV10": {"on_each_member's_sign": {"agree": 3, "disagree": 0}, "on_each_pair's_order": {"agree": 2, "disagree": 0, "too_close_to_tell": 1}, "mean_difference": 0.253, "mean_absolute_difference_as_percent_of_the_mean_size": 8.6, "mean_absolute_difference_in_changes_between_members_as_percent_of_their_mean_size": 29.4}}}, {"quantity": "the rise of the vacuum level over the slab's inside, in eV", "methods_and_checks": ["r²SCAN+rVV10, on the lowest structures that a search on learned potentials and DFT's relaxations found. A mean or a change counts from the starting surface. RPBE, rev-vdW-DF2 and HSE06 are single points on the r²SCAN+rVV10 structures and lattice, and of those only rev-vdW-DF2 has dispersion. The cell keeps the untreated lattice, so a modified layer can be strained. Energies have no zero-point, thermal or spin–orbit terms, and none is a barrier. These values haven't been checked against measurements."], "members": [{"member": "F", "r²SCAN+rVV10": 1.93, "RPBE": 1.93, "rev-vdW-DF2": 1.81, "HSE06": 2.15}, {"member": "Cl", "r²SCAN+rVV10": 1.66, "RPBE": 1.69, "rev-vdW-DF2": 1.5, "HSE06": 1.84}, {"member": "Br", "r²SCAN+rVV10": 1.48, "RPBE": 1.49, "rev-vdW-DF2": 1.3, "HSE06": 1.65}], "agreement": {"margin": 0.03, "all methods": {"on_each_member's_sign": {"agree": 3, "disagree": 0}, "on_each_pair's_order": {"agree": 3, "disagree": 0}}, "RPBE against r²SCAN+rVV10": {"on_each_member's_sign": {"agree": 3, "disagree": 0}, "on_each_pair's_order": {"agree": 3, "disagree": 0}, "mean_difference": 0.0133, "mean_absolute_difference_as_percent_of_the_mean_size": 0.8, "mean_absolute_difference_in_changes_between_members_as_percent_of_their_mean_size": 6.7}, "rev-vdW-DF2 against r²SCAN+rVV10": {"on_each_member's_sign": {"agree": 3, "disagree": 0}, "on_each_pair's_order": {"agree": 3, "disagree": 0}, "mean_difference": -0.153, "mean_absolute_difference_as_percent_of_the_mean_size": 9.1, "mean_absolute_difference_in_changes_between_members_as_percent_of_their_mean_size": 13.3}, "HSE06 against r²SCAN+rVV10": {"on_each_member's_sign": {"agree": 3, "disagree": 0}, "on_each_pair's_order": {"agree": 3, "disagree": 0}, "mean_difference": 0.19, "mean_absolute_difference_as_percent_of_the_mean_size": 11.2, "mean_absolute_difference_in_changes_between_members_as_percent_of_their_mean_size": 11.1}}}, {"quantity": "the energy to take off GaX₃(g), in eV", "methods_and_checks": ["r²SCAN+rVV10. Each value is one local removal from the lowest structure that a search found, with ligands from within 5 Å. What stays behind was only relaxed, so a value is an upper bound, and can jump by several eV between members with the atom that was within reach and how well its hole heals. All the methods share those structures, so their agreement doesn't make such a jump a trend in etching. None has been checked against a measurement. RPBE, rev-vdW-DF2 and HSE06 are single points on the r²SCAN+rVV10 structures and lattice, and of those only rev-vdW-DF2 has dispersion. The cell keeps the untreated lattice, so a modified layer can be strained. Energies have no zero-point, thermal or spin–orbit terms, and none is a barrier."], "members": [{"member": "F", "note": "Bonds cut: 3 Ga–N and 2 Ga–F. It had 1 of its 3 ligands, and took 2 from other atoms.", "r²SCAN+rVV10": 7.24, "RPBE": 5.39, "rev-vdW-DF2": 6.57, "HSE06": 6.49}, {"member": "Cl", "note": "Bonds cut: 3 Ga–N and 2 Ga–Cl. It had 1 of its 3 ligands, and took 2 from other atoms.", "r²SCAN+rVV10": 6.15, "RPBE": 3.78, "rev-vdW-DF2": 5.6, "HSE06": 5.2}, {"member": "Br", "note": "Bonds cut: 3 Ga–N and 2 Ga–Br. It had 1 of its 3 ligands, and took 2 from other atoms.", "r²SCAN+rVV10": 4.96, "RPBE": 2.35, "rev-vdW-DF2": 4.37, "HSE06": 3.93}], "agreement": {"margin": 0.03, "all methods": {"on_each_member's_sign": {"agree": 3, "disagree": 0}, "on_each_pair's_order": {"agree": 3, "disagree": 0}}, "RPBE against r²SCAN+rVV10": {"on_each_member's_sign": {"agree": 3, "disagree": 0}, "on_each_pair's_order": {"agree": 3, "disagree": 0}, "mean_difference": -2.28, "mean_absolute_difference_as_percent_of_the_mean_size": 37.2, "mean_absolute_difference_in_changes_between_members_as_percent_of_their_mean_size": 33.3}, "rev-vdW-DF2 against r²SCAN+rVV10": {"on_each_member's_sign": {"agree": 3, "disagree": 0}, "on_each_pair's_order": {"agree": 3, "disagree": 0}, "mean_difference": -0.603, "mean_absolute_difference_as_percent_of_the_mean_size": 9.9, "mean_absolute_difference_in_changes_between_members_as_percent_of_their_mean_size": 5.3}, "HSE06 against r²SCAN+rVV10": {"on_each_member's_sign": {"agree": 3, "disagree": 0}, "on_each_pair's_order": {"agree": 3, "disagree": 0}, "mean_difference": -0.91, "mean_absolute_difference_as_percent_of_the_mean_size": 14.9, "mean_absolute_difference_in_changes_between_members_as_percent_of_their_mean_size": 12.3}}}, {"quantity": "the energy to take off NH₃(g), in eV", "methods_and_checks": ["r²SCAN+rVV10. Each value is one local removal from the lowest structure that a search found, with ligands from within 5 Å. What stays behind was only relaxed, so a value is an upper bound, and can jump by several eV between members with the atom that was within reach and how well its hole heals. All the methods share those structures, so their agreement doesn't make such a jump a trend in etching. None has been checked against a measurement. RPBE, rev-vdW-DF2 and HSE06 are single points on the r²SCAN+rVV10 structures and lattice, and of those only rev-vdW-DF2 has dispersion. The cell keeps the untreated lattice, so a modified layer can be strained. Energies have no zero-point, thermal or spin–orbit terms, and none is a barrier."], "members": [{"member": "F", "note": "Bonds cut: 3 Ga–N and 2 N–H. It had 1 of its 3 ligands, and took 2 from other atoms.", "r²SCAN+rVV10": 5.77, "RPBE": 4.68, "rev-vdW-DF2": 5.38, "HSE06": 5.54}, {"member": "Cl", "note": "Bonds cut: 3 Ga–N and 2 N–H. It had 1 of its 3 ligands, and took 2 from other atoms.", "r²SCAN+rVV10": 4.64, "RPBE": 3.58, "rev-vdW-DF2": 4.29, "HSE06": 4.49}, {"member": "Br", "note": "Bonds cut: 3 Ga–N and 2 N–H. It had 1 of its 3 ligands, and took 2 from other atoms.", "r²SCAN+rVV10": 3.89, "RPBE": 2.86, "rev-vdW-DF2": 3.54, "HSE06": 3.78}], "agreement": {"margin": 0.03, "all methods": {"on_each_member's_sign": {"agree": 3, "disagree": 0}, "on_each_pair's_order": {"agree": 3, "disagree": 0}}, "RPBE against r²SCAN+rVV10": {"on_each_member's_sign": {"agree": 3, "disagree": 0}, "on_each_pair's_order": {"agree": 3, "disagree": 0}, "mean_difference": -1.06, "mean_absolute_difference_as_percent_of_the_mean_size": 22.2, "mean_absolute_difference_in_changes_between_members_as_percent_of_their_mean_size": 3.2}, "rev-vdW-DF2 against r²SCAN+rVV10": {"on_each_member's_sign": {"agree": 3, "disagree": 0}, "on_each_pair's_order": {"agree": 3, "disagree": 0}, "mean_difference": -0.363, "mean_absolute_difference_as_percent_of_the_mean_size": 7.6, "mean_absolute_difference_in_changes_between_members_as_percent_of_their_mean_size": 2.1}, "HSE06 against r²SCAN+rVV10": {"on_each_member's_sign": {"agree": 3, "disagree": 0}, "on_each_pair's_order": {"agree": 3, "disagree": 0}, "mean_difference": -0.163, "mean_absolute_difference_as_percent_of_the_mean_size": 3.4, "mean_absolute_difference_in_changes_between_members_as_percent_of_their_mean_size": 6.4}}}]}